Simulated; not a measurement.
{"series": "Pairs of F on a site of O with a defect on a site of La in hexagonal La2O3, at the charge -1", "what_changes": "the partner", "about": "These values are gathered from the members' own records, and the series may have further members that aren't given here. A pair of members is compared in the methods that have both. The methods disagree on it if two put it in opposite orders, each by more than any stated margin, and it's otherwise too close to tell if one is within that margin. Signs are counted likewise. A percentage is null where the mean size is within the margin. Agreement between methods doesn't show that they're right.", "quantities": [{"quantity": "the relaxation volume with the Fermi level tied to the valence band's edge, in Å³", "methods_and_checks": ["Plane-wave PAW DFT, from supercells' stresses, with each method on its own lattice. Against measurements, and as a share of their mean size, HSE06 missed the volumes of 12 dopants in Si, Ge, GaAs and diamond by 20% on average, the pressure shifts of 16 levels in Si, Ge, GaAs and InP by 19%, and the traceless dipoles of 6 defects in Si and diamond by 26%, with every clear sign right. Most of those levels' shifts are largely the band's own. No other host was checked, and so no oxide or nitride."], "members": [{"member": "Hf on a site of La", "HSE06": 3.1}, {"member": "Y on a site of La", "HSE06": 6.7, "DD-r²SCAN": 5.5, "r²SCAN": 5.0}]}]}